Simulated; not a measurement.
{"title": "Ordered monolayers of R–PO(OH)₂ (R = ethyl) on bare Pt(111)", "method": "Plane-wave PAW DFT in VASP 6.6.1, at 0 K with no vibrations. rev-vdW-DF2 relaxed the structures, and r²SCAN+rVV10, optB88-vdW and BEEF-vdW are single points on those. The three vdW-DFs use VASP's recommended PAW datasets at 500 eV, and r²SCAN+rVV10 harder ones at 600 eV. The single points have real-space projectors, a dipole correction and on a metal a finer mesh of k-points than the relaxations. Smearing is Gaussian, of 0.15 eV on a metal and otherwise 0.03, and energies are extrapolated to none. At each density, rigid molecules with extended chains were packed from random starts, the learned potential PET-MAD-S with D3 relaxed and varied the best of those, and DFT relaxed the lowest few. The free molecule is the lowest of up to four conformers, with its chain extended. A second search on the potential began from the lowest arrangements of the heads and their protons that it had found with ethyl tails.", "known_errors": "This kind of calculation missed our marks against measured monolayers, each of which was compared at its measured density, or else at the one with the lowest energy per molecule. For 33 layers the change of work function was off by 0.5 to 0.6 eV (69 to 87%, by the functional), mostly too negative, which is about as poor as guessing one value. Only 8 of those were measured from a clean face, and there rev-vdW-DF2 was off by 0.4 eV (56%). The tilts of 22 were off by 23° (109%), mostly too large. The thicknesses of 13 were off by 18%, and the densities of 18 by 19%, both mostly too small. The energies are unchecked. A second, harder search of 55 random layers found a packing over 0.1 eV lower for 3 of them, by up to 0.3 eV (16%). It moved their changes of work function, which depend strongly on the packing, by about 0.14 eV (12%) on average, and by up to 1.6 eV. Finer k-points moved 16 layers' energies by at most 0.02 eV (0.3% on average). The layer is a perfect crystal with at most three molecules in its cell, on a flat face. So small a cell can space the heads unevenly, which overstates a layer's crowding. A real layer has disordered chains, domains and pinholes, and may rebuild the face, as thiolates do on Cu, Ag and Au by binding adatoms. The search started from the stated form of the head, with acidic protons free to move, so another form may be lower. No barrier to forming the layer, or to its falling apart, was calculated. The energies leave out the entropy that a gas loses on binding, and any solvent, so they don't by themselves say which density forms. ", "face": {"name": "bare Pt(111)", "made": "The slab was cut from the bulk crystal, with 4 atomic layers. The lowest 2 are held at the bulk's places. It keeps the lattice constants of r²SCAN+rVV10, and was relaxed again in each layer's own cell."}, "molecule": {"formula": "C₂H₇O₃P", "smiles": "OP(=O)(O)CC", "R": "ethyl"}, "equation": "R–PO(OH)₂ → RPO₃H* + ½ H₂", "notation": "* marks what is on the face, and a negative energy is downhill from the clean face and the gas. A tilt is from the face's normal, and the thickness runs from the clean face's highest atom to each molecule's highest, both other than H, and is averaged over the cell's molecules. The change of work function is that of the vacuum level over the face, against that under the slab.", "layers": [{"molecules_per_nm²": 5.0, "area_per_molecule_Å²": 20.0, "molecules_in_the_cell": 1, "k_points": "10×10", "energy_of_the_equation_per_molecule_eV": {"rev-vdW-DF2": -0.91, "r²SCAN+rVV10": -1.16, "optB88-vdW": -1.11, "BEEF-vdW": -0.31}, "energy_per_area_in_rev-vdW-DF2_eV_per_nm²": -4.5, "change_of_work_function_eV": {"rev-vdW-DF2": -2.38, "r²SCAN+rVV10": -2.32, "optB88-vdW": -2.35, "BEEF-vdW": -2.17}, "work_function_of_the_clean_slab_eV": {"rev-vdW-DF2": 5.99, "r²SCAN+rVV10": 5.84, "optB88-vdW": 6.01, "BEEF-vdW": 5.92}, "thickness_Å": 5.4, "each_molecule's_bonds_to_the_face_Å": ["O–Pt 2.15, O–Pt 2.20"], "packings_relaxed_with_the_potential": 223, "DFT's_other_packings_above_it_eV_per_molecule": [0.03, 0.09], "notes_on_the_results": {"doubts": ["One of the face's Pt has moved by 0.9 Å under the layer, and the values include that change of the face."]}}, {"molecules_per_nm²": 4.28, "area_per_molecule_Å²": 23.4, "molecules_in_the_cell": 2, "k_points": "4×9", "energy_of_the_equation_per_molecule_eV": {"rev-vdW-DF2": -0.94, "r²SCAN+rVV10": -1.14, "optB88-vdW": -1.09, "BEEF-vdW": -0.39}, "energy_per_area_in_rev-vdW-DF2_eV_per_nm²": -4.0, "change_of_work_function_eV": {"rev-vdW-DF2": -2.09, "r²SCAN+rVV10": -2.05, "optB88-vdW": -2.03, "BEEF-vdW": -1.89}, "work_function_of_the_clean_slab_eV": {"rev-vdW-DF2": 5.99, "r²SCAN+rVV10": 5.84, "optB88-vdW": 5.99, "BEEF-vdW": 5.92}, "thickness_Å": 4.9, "each_molecule's_bonds_to_the_face_Å": ["O–Pt 2.14, O–Pt 2.17", "O–Pt 2.12, O–Pt 2.21"], "packings_relaxed_with_the_potential": 236, "DFT's_other_packings_above_it_eV_per_molecule": [0.06, 0.12, 0.14]}, {"molecules_per_nm²": 3.75, "area_per_molecule_Å²": 26.7, "molecules_in_the_cell": 1, "k_points": "8×9", "energy_of_the_equation_per_molecule_eV": {"rev-vdW-DF2": -0.97, "r²SCAN+rVV10": -1.17, "optB88-vdW": -1.15, "BEEF-vdW": -0.48}, "energy_per_area_in_rev-vdW-DF2_eV_per_nm²": -3.6, "change_of_work_function_eV": {"rev-vdW-DF2": -1.78, "r²SCAN+rVV10": -1.74, "optB88-vdW": -1.72, "BEEF-vdW": -1.59}, "work_function_of_the_clean_slab_eV": {"rev-vdW-DF2": 5.98, "r²SCAN+rVV10": 5.85, "optB88-vdW": 6.0, "BEEF-vdW": 5.93}, "thickness_Å": 4.5, "each_molecule's_bonds_to_the_face_Å": ["O–Pt 2.13, O–Pt 2.20"], "packings_relaxed_with_the_potential": 191, "DFT's_other_packings_above_it_eV_per_molecule": [0.08]}], "between_the_densities": {"molecules_per_nm²_with_the_lowest_energy_per_molecule": {"rev-vdW-DF2": 3.75, "r²SCAN+rVV10": 3.75, "optB88-vdW": 3.75, "BEEF-vdW": 3.75}, "one_density_is_within_0.05_eV_of_the_lowest_in_every_method": true, "energy_of_each_added_molecule_eV": {"from 3.75 to 4.28 per nm²": {"rev-vdW-DF2": -0.7, "r²SCAN+rVV10": -0.9, "optB88-vdW": -0.7, "BEEF-vdW": 0.3}, "from 4.28 to 5.00 per nm²": {"rev-vdW-DF2": -0.7, "r²SCAN+rVV10": -1.2, "optB88-vdW": -1.2, "BEEF-vdW": 0.2}}, "note": "An added molecule's energy is a small difference between two layers, which magnifies their errors several times."}, "structure_of_one_layer": {"molecules_per_nm²": 5.0, "cell_Å": [[-4.163, 2.404, 0.0], [0.0, -4.807, 0.0], [0.0, 0.0, 30.0]], "atoms_Å": ["Pt -1.39 -0.80 1.00 held", "Pt 0.00 -1.60 3.27 held", "Pt -2.76 0.32 5.56", "Pt -1.38 0.11 7.93", "Pt -2.78 1.60 1.00 held", "Pt -1.39 0.80 3.27 held", "Pt -4.16 2.72 5.61", "Pt -2.78 -2.29 7.93", "Pt 0.00 -3.21 1.00 held", "Pt -2.78 -1.60 3.27 held", "Pt -1.41 -2.09 5.55", "Pt -4.16 0.10 7.85", "O -2.66 -2.30 10.12", "P -1.64 -1.32 10.72", "O -1.56 0.06 10.06", "O -0.17 -1.97 10.70", "C -2.06 -1.11 12.46", "C -1.06 -0.24 13.22", "H 0.55 -1.28 10.53", "H -2.14 -2.12 12.90", "H -3.07 -0.67 12.46", "H -0.08 -0.73 13.29", "H -1.42 -0.05 14.25", "H -0.92 0.73 12.71"]}, "run_times": ["rev-vdW-DF2 relaxation of a molecule in VASP, with the learned potential PET-MAD-S choosing the steps, 4 runs (13 atoms): 267 to 463 s each on 32 vCPUs (AMD EPYC, Intel Xeon).", "single points of a molecule in VASP, in rev-vdW-DF2, optB88-vdW, BEEF-vdW (13 atoms): 203 s on 32 vCPUs (Intel Xeon).", "single points of a molecule in VASP, in r²SCAN+rVV10 (13 atoms): 279 s on 32 vCPUs (AMD EPYC).", "rev-vdW-DF2 relaxation of a molecule in VASP, with the learned potential PET-MAD-S choosing the steps (2 atoms): 160 s on 8 vCPUs (AMD EPYC).", "single points of a molecule in VASP, in rev-vdW-DF2, optB88-vdW, BEEF-vdW (2 atoms): 206 s on 8 vCPUs (AMD EPYC).", "single points of a molecule in VASP, in r²SCAN+rVV10 (2 atoms): 183 s on 8 vCPUs (AMD EPYC).", "search over packings with the learned potential PET-MAD-S and D3, 10 runs (24 to 28 atoms): 118 to 225 s each on 16 vCPUs (AMD EPYC, Intel Xeon).", "rev-vdW-DF2 relaxation in VASP, with the learned potential PET-MAD-S choosing the steps, 14 runs (12 to 28 atoms): 597 to 4,618 s each on 16 vCPUs (AMD EPYC, Intel Xeon).", "single points in VASP, in rev-vdW-DF2, optB88-vdW, BEEF-vdW, 6 runs (12 to 28 atoms): 1,152 to 3,346 s each on 16 vCPUs (AMD EPYC, Intel Xeon).", "single points in VASP, in r²SCAN+rVV10, 6 runs (12 to 52 atoms): 1,661 to 3,608 s each on 32 vCPUs (AMD EPYC).", "single points in VASP, in rev-vdW-DF2, with spin, 2 runs (24 to 28 atoms): 515 to 590 s each on 16 vCPUs (AMD EPYC, Intel Xeon).", "search over packings with the learned potential PET-MAD-S and D3, 5 runs (52 atoms): 319 to 383 s each on 32 vCPUs (AMD EPYC, Intel Xeon).", "rev-vdW-DF2 relaxation in VASP, with the learned potential PET-MAD-S choosing the steps, 4 runs (52 atoms): 1,430 to 3,698 s each on 32 vCPUs (AMD EPYC, Intel Xeon).", "single points in VASP, in rev-vdW-DF2, optB88-vdW, BEEF-vdW, 2 runs (52 atoms): 2,050 to 2,903 s each on 32 vCPUs (AMD EPYC).", "single points in VASP, in rev-vdW-DF2, with spin (52 atoms): 1,425 s on 32 vCPUs (AMD EPYC)."]}